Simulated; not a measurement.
{"formula": "YPd4In8", "space_group": "I4/mmm", "property": "plasma frequency and Fermi velocity", "method": {"name": "r²SCAN", "program": "The DFT code and BoltzTraP2 26.3.1", "known_error": "In our tests on 28 metals, its plasma frequencies missed the measured ones by 13% in the median and were mostly too high, most of all in the magnets Fe and FeSn, at 1.7 and 2.6 times the measured."}, "notes": ["BoltzTraP2 interpolated the bands from 511 irreducible k-points. The sums over the Fermi surface are at 300 K, without spin–orbit coupling. The plasma frequency is Drude's, unscreened. All electrons are taken to have one mean free path λ, which isn't calculated. Correlations that make electrons heavier are left out."], "values": {"plasma_frequency_eV": 4.45, "rms_fermi_velocity_1e5_m_per_s": 6.97, "resistivity_times_mean_free_path_1e-16_ohm_m2": 18.9, "lowest_plasma_frequency_eV": 4.32, "highest_plasma_frequency_eV": 4.5, "resistivity_times_mean_free_path_along_best_axis_1e-16_ohm_m2": 17.4, "resistivity_times_mean_free_path_along_worst_axis_1e-16_ohm_m2": 19.7}, "structure": {"cell": {"a": 9.502, "c": 5.839}, "sites": [["Y", "2a", 0, 0, 0], ["Pd", "8f", 0.25, 0.25, 0.25], ["In", "8i", 0.3368, 0, 0], ["In", "8j", 0.2799, 0.5, 0]], "relaxed_in": "r²SCAN", "starting_structure": "a guess, made by putting other elements into a known structure and scaling its cell"}, "ground_state": {"method": "r²SCAN", "program": "dft", "energy_above_hull_meV_per_atom": 80, "magnetic_order": "none"}, "notes_on_the_results": {"notes": ["The plasma frequency is 4.50 eV in the ab plane and 4.32 along c, with a root mean square of 4.45. On their own k-mesh, these sums have 0.32 states per eV and atom at the Fermi level.", "The resistivity times λ is 19.7 × 10⁻¹⁶ Ω m² in the ab plane and 17.4 along c, with a harmonic mean of 18.9."]}, "run_times": {"this_property": ["r²SCAN single point with band energies (13 atoms, 160 k-points, bands at 42 k-points): 38 s on 4 vCPUs (Intel Xeon).", "r²SCAN single point with band energies, 6 runs (13 atoms, 160 k-points): from 21 s (bands at 84 k-points) to 45 s (bands at 320 k-points) on 16 vCPUs, summing to 3.2 min.", "BoltzTraP2, band interpolation and Boltzmann transport, 4 runs (13 atoms, 6 bands): from 8 s (42 irreducible k-points) to 9 s (511 irreducible k-points) on 4 vCPUs, summing to 33 s.", "Together these used 56 vCPU-minutes."]}}